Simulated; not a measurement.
{"formula": "Ni6ZnIn", "space_group": "P4/mmm", "property": "magnetic ground state among collinear orders", "method": {"name": "r²SCAN", "program": "dft", "known_error": "On metals of V to Ni other than oxides and halides in our tests, it told rightly whether a magnet has a net moment or is an antiferromagnet in 82 of 96, made strong magnets' net moments 14% too large on average, and gave moments to 13 of 22 that have no magnetic order. Its competing phases and elements may have used any of our builds. Put on one zero, their energies agreed within 0.13 meV per atom in nine of ten, but about one magnetic run in fifty ended in another state."}, "notes": ["The moments are spins alone, and a site's is that within a sphere whose radius is about 0.4 of its atom's shortest bond.", "A label such as Ni1 counts that element's sites, in the structure's order.", "Moments that are too large can reverse the polarisation's sign, as they do in iron.", "In our tests r²SCAN made most magnetic metals' net moments too large, a few by over half. A weak moment can be several times too large, and even a large one may not be real."], "caution": "Some of these results are doubtful; see the notes after them.", "values": {"magnetic_order": "ferromagnetic", "kind_of_order_is_decided_in_this_method": true, "net_moment_μB_per_formula_unit": 2.38, "magnetisation_T": 0.29, "site_moments_μB": {"Ni1": 0.58, "Ni2": 0.33, "Ni3": 0.46}, "spin_polarisation_at_fermi_level_percent": -64, "list_of_orders": [{"order": "parallel spins", "energy_meV_per_magnetic_atom": 0}, {"order": "spins opposed in none of the Ni1–Ni1 pairs at 3.64 Å and all of the Ni3–Ni3 pairs at 3.79 Å (0.5 μB on only 5/6 of the Ni)", "energy_meV_per_magnetic_atom": 11.4}, {"order": "spins opposed in all of the Ni1–Ni1 pairs at 3.64 Å (0.5 μB on only 1/6 of the Ni)", "energy_meV_per_magnetic_atom": 39}]}, "structure": {"cell": {"a": 3.641, "c": 7.143}, "sites": [["Ni", "1a", 0, 0, 0], ["Ni", "1b", 0, 0, 0.5], ["Ni", "4i", 0, 0.5, 0.2352], ["Zn", "1c", 0.5, 0.5, 0], ["In", "1d", 0.5, 0.5, 0.5]], "relaxed_in": "r²SCAN", "starting_structure": "a guess, made by putting other elements into a known structure and scaling its cell"}, "ground_state": {"method": "r²SCAN", "program": "dft", "energy_above_hull_meV_per_atom": 52}, "notes_on_the_results": {"notes": ["By their coarse meshes of k-points, the list's energies can be several meV off.", "The polarisation is averaged over about 0.1 eV, and is negative since it favours the minority spin.", "This is the lowest state found from 17 collinear starts. The list's distances and energies, per Ni, are from rougher runs with fewer k-points, on the structure relaxed from parallel spins. With the two compared states relaxed and with the full k-points, the best other state lies 11.4 meV per Ni higher. The list leaves out further states, from +39 up."]}}